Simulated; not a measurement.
{"formula": "FrRbS2", "space_group": "Imm2", "property": "Bader charges", "method": {"name": "r²SCAN+rVV10, with Bader's analysis of the density", "program": "our DFT code", "known_error": "In our tests on over 100 crystals, our DFT code's and VASP's mean charges of an element differed by 0.01 e in the median, and by about 0.3 e at most, in perchlorates, where our DFT code's match a calculation with all the electrons."}, "notes": ["A Bader charge is not an oxidation state: in a salt it's usually smaller, and in an alloy it also counts how the atoms share the space.", "Our own script averages the atoms' charges, and gives any maximum of the density on a bond between two like atoms of a non-metal or metalloid to those atoms.", "The values leave out spin–orbit coupling.", "The remaining notes are on the crystal's structure and ground state.", "Nearly all the compounds of Fr from which the hull is built are copies of like elements' compounds, so a missing competing phase is likelier than usual.", "The gap in r²SCAN+rVV10 is typically 20 to 30% too narrow, by our tests."], "values": {"mean_charges_e": {"Fr": 0.79, "Rb": 0.82, "S": -0.81}, "mean_basin_volumes_Å3": {"Fr": 43.9, "Rb": 30.5, "S": 36.3}}, "structure": {"cell": {"a": 5.001, "b": 7.412, "c": 8.737}, "sites": [["Fr", "2a", 0, 0, 0], ["Rb", "2a", 0, 0, 0.4766], ["S", "4d", 0, 0.3571, 0.7515]], "relaxed_in": "r²SCAN+rVV10", "starting_structure": "a guess, made by putting other elements into another crystal's structure, with its cell estimated from like compounds, by learned potentials and a fit to DFT's volumes"}, "ground_state": {"method": "r²SCAN+rVV10", "program": "our DFT code", "energy_above_hull_meV_per_atom": 30, "magnetic_order": "none"}, "notes_on_the_results": {"notes": ["The basins leave out 9% of the cell, where the density is under 0.001 electrons per bohr³."]}, "run_times": {"this_property": ["Our DFT code, r²SCAN+rVV10 single point with Bader charges (4 atoms, 288 k-points): 31 s on 4 vCPUs (Intel Xeon)."]}}